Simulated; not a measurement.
{"material": "I4₁/amd ScVO₄(110) on Pmn2₁ Cu₃AsS₄(110)", "family": "junctions of semiconductors and insulators", "design": {"substrate": "Cu3AsS4", "film": "ScVO4", "fit": 1}, "method": "One abrupt interface between two stoichiometric slabs in vacuum, at 0 K, with the film strained to the substrate. Each crystal was relaxed beforehand in r²SCAN+rVV10 in VASP. The learned potential PET-MAD ranked its faces and endings, and with D3 chose the arrangement, and but for a ferromagnet set the film's thinning and inner displacements and each slab's far face, which DFT holds as they are. r²SCAN+rVV10 in our DFT code (PAW, 480 eV, dipole correction) relaxed up to 6 Å on each side of the interface, and the same atoms of each slab alone, for up to three pairs of endings. The values are those of the pair with the highest work of separation less what its two cuts cost in the potential. Band edges are those of the unstrained bulk crystals in HSE06, plus any spin–orbit shift from r²SCAN in VASP, lined up by the atoms' potentials in each slab's middle, and followed to the interface along any field there.", "check_against_measurements": {"summary": "The valence offsets were compared with published measurements on 103 pairs, whatever face was measured, and the conduction offsets on 40, many of them derived from measured gaps. They were 0.91 and 0.93 eV off (root mean square). Half of the valence offsets were within 0.38 eV, but 19 missed by over 1 eV, and the worst by 3.9 eV. Sorted afterwards, those with a face that is said to be made neutral by a partly filled plane, or with a warning of a field, did no better than predicting no change, and those with a gap of over 6 eV were about 1.2 eV off. The work and the dipole are unchecked. About a fifth of the library was added after this comparison: most of its magnets, ordered alloys and semimetals, every crystal of over 24 atoms, and those with Pr, Nd or a noble gas.", "properties": {"valence offset": {"bar": "missed, with a mean error in a change of 0.92 eV, against a bar of 0.35 and 1.76 for predicting no change", "least_change_taken_as_resolved": "0.95 eV"}, "conduction offset": {"bar": "missed, with a mean error in a change of 0.70 eV, against a bar of 0.35 and 1.42 for predicting no change", "least_change_taken_as_resolved": "0.95 eV"}}}, "warnings": ["Nothing tests whether the two crystals would react, or whether this interface could be grown. Other faces, endings or oxygen contents can give very different values."], "caution": "Some of these results are doubtful; see the notes after them.", "substrate": {"formula": "Cu3AsS4", "space_group": "Pmn2_1", "lattice_lengths_A": [7.335, 6.383, 6.107], "face": "(110)", "cells_in_the_ending": 1, "outer_planes_before_relaxing": "CuS, CuS at 0.4 Å, CuS at 1.2 Å, AsS at 1.6 Å", "hse06_gap_eV": 0.97, "spin_orbit_coupling_included": true, "bare_ionisation_energy_eV": 5.48, "bare_electron_affinity_eV": 4.51}, "film": {"formula": "ScVO4", "space_group": "I4_1/amd", "lattice_lengths_A": [6.775, 6.775, 6.118], "face": "(110)", "cells_in_the_ending": 1, "outer_planes_before_relaxing": "O₂, ScV at 0.9 Å, O₂ at 1.9 Å, O₂ at 2.4 Å", "hse06_gap_eV": 4.14, "spin_orbit_coupling_included": false, "bare_ionisation_energy_eV": 8.89, "bare_electron_affinity_eV": 4.75}, "fit": "2 cells of ScVO₄(110) on 1 of Cu₃AsS₄(110), with [001] along [001], in 59.4 Å² and 176 atoms; the film is strained by +1.5% and −0.2% in the plane and −0.9% along its normal", "values": {"valence_offset_eV": -3.19, "conduction_offset_eV": -0.02, "work_of_separation_J_per_m2": 0.33, "shortest_distance_across_A": 2.07, "interface_dipole_eV": 0.22, "alignment": "between types I and II, as the two conduction edges are nearly level"}, "standard_errors": {"valence_offset_eV": 0.2, "conduction_offset_eV": 0.2}, "definitions": {"valence_offset_eV": "The film's valence edge less the substrate's.", "conduction_offset_eV": "The film's conduction edge less the substrate's.", "work_of_separation_J_per_m2": "The energy to part the interface into two relaxed slabs, with the film still strained.", "shortest_distance_across_A": "The shortest distance between an atom of the substrate and one of the film.", "interface_dipole_eV": "How far joining raises the film's levels against the substrate's, from where a common vacuum level puts them.", "standard_errors": "Rough allowances for tied endings, a field in a slab or charge in r²SCAN's bands. They aren't statistical, and leave out the method's own error."}, "search": ["the learned potential PET-MAD, with D3's dispersion, relaxed 32 placings, and has a work of separation of 0.41 J/m² for this one", "Cu₃AsS₄ ends, before relaxing and in one cell of its face, in CuS, CuS at 0.4 Å, CuS at 1.2 Å, AsS at 1.6 Å", "ScVO₄ ends, before relaxing and in one cell of its face, in O₂, ScV at 0.9 Å, O₂ at 1.9 Å, O₂ at 2.4 Å"], "other_endings": [], "bonding": "shortest distance across 2.07 Å (O–Cu, the film's atom first); contacts within 1.17 times their covalent radii and 0.7 Å of both atoms' shortest: O–Cu 3.4 per nm² at 2.07–2.11 Å, Sc–S 3.4 per nm² at 2.82–3.15 Å", "structure": {"cell_A": [[6.107, 0.0, 0.0], [0.0, 9.723, 0.0], [0.0, 0.0, 57.6]], "symbols": "Cu S S Cu Cu S As S S As S Cu Cu S S Cu Cu S S Cu Cu S As S S As S Cu Cu S S Cu Cu S S Cu Cu S As S S As S Cu Cu S S Cu Cu S S Cu Cu S As S S As S Cu Cu S S Cu Cu S S Cu Cu S As S S As S Cu Cu S S Cu O O Sc V O O O O Sc V O O O O Sc V O O O O Sc V O O O O Sc V O O O O Sc V O O O O Sc V O O O O Sc V O O O O Sc V O O O O Sc V O O O O Sc V O O O O Sc V O O O O Sc V O O O O Sc V O O O O Sc V O O O O Sc V O O", "substrate_atoms": 80, "positions_from_the_learned_potential_A": [[5.86, 2.41, 7.88], [3.78, 2.03, 7.22], [0.77, 4.37, 7.69], [2.85, 3.8, 8.18], [5.82, 8.49, 9.06], [3.76, 8.4, 8.35], [3.04, 0.7, 8.82], [0.78, 0.65, 8.72], [3.89, 5.04, 9.66], [0.02, 4.95, 9.68], [0.86, 6.98, 10.14], [3.12, 7.12, 10.09], [6.07, 1.44, 10.72], [3.8, 1.43, 10.84], [0.76, 3.53, 11.23], [3.04, 3.56, 11.2], [6.1, 7.72, 12.12], [3.85, 7.72, 12.13], [0.75, 0.12, 12.44], [3.01, 0.06, 12.47], [6.06, 4.27, 13.23], [3.81, 4.24, 13.29], [3.06, 6.32, 13.68], [0.82, 6.31, 13.7], [3.87, 0.81, 14.43], [0.0, 0.79, 14.45], [0.75, 2.87, 14.84], [3.01, 2.85, 14.9], [6.06, 7.05, 15.65], [3.81, 7.0, 15.69], [0.78, 9.14, 16.02], [3.05, 9.14, 16.03], [6.1, 3.51, 16.91], [3.83, 3.51, 16.92], [0.75, 5.65, 17.26], [3.01, 5.6, 17.29], [6.06, 0.08, 18.04], [3.81, 0.05, 18.1], [3.06, 2.13, 18.49], [0.82, 2.12, 18.51], [3.87, 6.34, 19.24], [0.0, 6.33, 19.26], [0.75, 8.41, 19.66], [3.01, 8.38, 19.71], [6.06, 2.86, 20.47], [3.81, 2.81, 20.5], [0.78, 4.95, 20.84], [3.05, 4.95, 20.84], [6.1, 9.04, 21.73], [3.83, 9.04, 21.73], [0.75, 1.46, 22.07], [3.01, 1.41, 22.1], [6.06, 5.61, 22.86], [3.81, 5.59, 22.92], [3.06, 7.67, 23.31], [0.82, 7.65, 23.33], [3.87, 2.15, 24.06], [0.0, 2.14, 24.08], [0.75, 4.22, 24.47], [3.01, 4.19, 24.53], [6.1, 8.39, 25.3], [3.84, 8.35, 25.29], [0.79, 0.76, 25.66], [3.05, 0.73, 25.64], [6.1, 4.88, 26.55], [3.83, 4.88, 26.52], [0.79, 7.0, 26.92], [3.05, 6.98, 26.93], [0.04, 1.4, 27.7], [3.87, 1.45, 27.65], [3.01, 3.48, 28.07], [0.78, 3.48, 28.17], [3.93, 7.77, 28.86], [0.08, 7.75, 28.93], [0.74, 0.06, 29.4], [2.84, 9.67, 28.85], [6.0, 4.43, 30.0], [3.78, 4.05, 30.02], [0.94, 6.37, 30.47], [3.16, 6.16, 30.18], [0.99, 5.9, 50.38], [0.59, 9.43, 50.37], [5.38, 5.23, 49.28], [5.37, 0.38, 49.54], [1.3, 4.2, 48.57], [0.26, 1.42, 48.57], [4.94, 3.76, 47.93], [2.74, 1.86, 47.95], [0.79, 2.81, 47.09], [0.78, 7.67, 47.04], [4.91, 1.88, 46.12], [2.76, 3.72, 46.12], [1.22, 1.29, 45.6], [0.35, 4.31, 45.6], [2.31, 5.24, 44.68], [5.36, 5.23, 44.67], [1.21, 9.17, 43.74], [0.35, 6.16, 43.74], [1.88, 3.73, 43.23], [5.79, 1.88, 43.23], [0.78, 7.67, 42.3], [0.78, 2.8, 42.31], [1.87, 1.9, 41.36], [5.8, 3.7, 41.36], [1.22, 6.13, 40.87], [0.35, 9.19, 40.86], [2.31, 0.37, 39.93], [2.31, 5.23, 39.92], [1.21, 4.31, 38.99], [0.35, 1.3, 38.99], [4.93, 3.73, 38.48], [2.74, 1.88, 38.48], [0.78, 2.8, 37.55], [0.78, 7.67, 37.56], [4.92, 1.88, 36.61], [2.75, 3.74, 36.62], [1.26, 1.34, 36.11], [0.34, 4.31, 36.06], [5.37, 0.35, 35.14], [5.34, 5.22, 35.15], [1.19, 9.19, 34.35], [0.26, 6.14, 34.18], [1.86, 3.78, 33.67], [5.85, 1.77, 33.62], [3.9, 2.77, 32.92], [0.88, 2.74, 32.72], [2.15, 2.0, 31.88], [5.77, 3.54, 31.82], [4.05, 1.04, 50.38], [3.65, 4.57, 50.37], [2.32, 0.37, 49.28], [2.32, 5.24, 49.54], [4.35, 9.06, 48.57], [3.31, 6.28, 48.57], [1.89, 8.62, 47.93], [5.79, 6.72, 47.95], [3.84, 7.67, 47.09], [3.84, 2.8, 47.04], [1.85, 6.74, 46.12], [5.81, 8.58, 46.12], [4.27, 6.16, 45.6], [3.4, 9.17, 45.6], [5.37, 0.37, 44.68], [2.31, 0.37, 44.67], [4.27, 4.31, 43.74], [3.41, 1.3, 43.74], [4.93, 8.59, 43.23], [2.74, 6.74, 43.23], [3.84, 2.8, 42.3], [3.84, 7.67, 42.31], [4.93, 6.76, 41.36], [2.74, 8.56, 41.36], [4.27, 1.27, 40.87], [3.4, 4.33, 40.86], [5.37, 5.24, 39.93], [5.36, 0.37, 39.92], [4.27, 9.17, 38.99], [3.41, 6.16, 38.99], [1.88, 8.59, 38.48], [5.79, 6.74, 38.48], [3.84, 7.67, 37.55], [3.84, 2.8, 37.56], [1.86, 6.73, 36.62], [5.79, 8.58, 36.62], [4.26, 6.15, 36.07], [3.41, 9.16, 36.07], [2.29, 5.23, 35.19], [2.33, 0.4, 35.21], [4.24, 4.28, 34.23], [3.44, 1.29, 34.25], [5.0, 8.63, 33.52], [2.64, 6.79, 33.79], [0.8, 7.72, 33.01], [3.68, 7.72, 32.76], [4.45, 6.68, 31.72], [2.45, 8.59, 32.0]], "relaxed_positions_A": [[5.86, 2.41, 7.88], [3.78, 2.03, 7.22], [0.77, 4.37, 7.69], [2.85, 3.8, 8.18], [5.82, 8.49, 9.06], [3.76, 8.4, 8.35], [3.04, 0.7, 8.82], [0.78, 0.65, 8.72], [3.89, 5.04, 9.66], [0.02, 4.95, 9.68], [0.86, 6.98, 10.14], [3.12, 7.12, 10.09], [6.07, 1.44, 10.72], [3.8, 1.43, 10.84], [0.76, 3.53, 11.23], [3.04, 3.56, 11.2], [6.1, 7.72, 12.12], [3.85, 7.72, 12.13], [0.75, 0.12, 12.44], [3.01, 0.06, 12.47], [6.06, 4.27, 13.23], [3.81, 4.24, 13.29], [3.06, 6.32, 13.68], [0.82, 6.31, 13.7], [3.87, 0.81, 14.43], [0.0, 0.79, 14.45], [0.75, 2.87, 14.84], [3.01, 2.85, 14.9], [6.06, 7.05, 15.65], [3.81, 7.0, 15.69], [0.78, 9.14, 16.02], [3.05, 9.14, 16.03], [6.1, 3.51, 16.91], [3.83, 3.51, 16.92], [0.75, 5.65, 17.26], [3.01, 5.6, 17.29], [6.06, 0.08, 18.04], [3.81, 0.05, 18.1], [3.06, 2.13, 18.49], [0.82, 2.12, 18.51], [3.87, 6.34, 19.24], [0.0, 6.33, 19.26], [0.75, 8.41, 19.66], [3.01, 8.38, 19.71], [6.06, 2.86, 20.47], [3.81, 2.81, 20.5], [0.78, 4.95, 20.84], [3.05, 4.95, 20.84], [6.1, 9.04, 21.73], [3.83, 9.04, 21.73], [0.75, 1.46, 22.07], [3.01, 1.41, 22.1], [6.06, 5.61, 22.86], [3.81, 5.59, 22.92], [3.06, 7.67, 23.31], [0.82, 7.65, 23.33], [3.87, 2.15, 24.06], [0.0, 2.14, 24.08], [0.75, 4.22, 24.47], [3.01, 4.19, 24.53], [6.08, 8.39, 25.29], [3.82, 8.35, 25.31], [0.78, 0.76, 25.66], [3.04, 0.75, 25.64], [6.1, 4.86, 26.55], [3.83, 4.89, 26.52], [0.77, 7.0, 26.9], [3.02, 6.97, 26.95], [0.02, 1.42, 27.7], [3.86, 1.44, 27.66], [3.01, 3.48, 28.06], [0.77, 3.49, 28.19], [3.9, 7.78, 28.86], [0.05, 7.75, 28.91], [0.69, 0.07, 29.4], [2.81, 9.69, 28.87], [5.99, 4.45, 30.0], [3.77, 4.07, 30.02], [0.9, 6.38, 30.51], [3.09, 6.17, 30.16], [1.0, 5.9, 50.36], [0.6, 9.42, 50.35], [5.39, 5.23, 49.26], [5.38, 0.37, 49.52], [1.31, 4.2, 48.55], [0.27, 1.42, 48.55], [4.95, 3.76, 47.91], [2.75, 1.86, 47.93], [0.8, 2.8, 47.07], [0.8, 7.66, 47.02], [4.92, 1.87, 46.1], [2.77, 3.72, 46.1], [1.23, 1.29, 45.58], [0.36, 4.3, 45.58], [2.32, 5.23, 44.66], [5.37, 5.23, 44.65], [1.22, 9.17, 43.72], [0.36, 6.15, 43.72], [1.89, 3.72, 43.21], [5.81, 1.87, 43.21], [0.79, 7.66, 42.28], [0.79, 2.8, 42.29], [1.88, 1.9, 41.34], [5.81, 3.7, 41.34], [1.23, 6.13, 40.85], [0.36, 9.19, 40.84], [2.32, 0.37, 39.91], [2.32, 5.23, 39.9], [1.22, 4.31, 38.97], [0.36, 1.29, 38.97], [4.94, 3.72, 38.46], [2.75, 1.87, 38.46], [0.79, 2.8, 37.53], [0.79, 7.66, 37.54], [4.93, 1.87, 36.6], [2.76, 3.74, 36.62], [1.29, 1.35, 36.13], [0.34, 4.3, 36.06], [5.37, 0.33, 35.1], [5.33, 5.2, 35.15], [1.19, 9.19, 34.37], [0.26, 6.13, 34.18], [1.83, 3.79, 33.67], [5.87, 1.76, 33.65], [3.94, 2.75, 32.87], [0.9, 2.71, 32.72], [2.2, 1.98, 31.91], [5.78, 3.46, 31.8], [4.06, 1.03, 50.36], [3.66, 4.56, 50.35], [2.33, 0.36, 49.26], [2.33, 5.23, 49.52], [4.37, 9.06, 48.55], [3.32, 6.28, 48.55], [1.9, 8.62, 47.91], [5.8, 6.72, 47.93], [3.85, 7.67, 47.07], [3.85, 2.8, 47.02], [1.86, 6.73, 46.1], [5.82, 8.58, 46.1], [4.28, 6.15, 45.58], [3.41, 9.17, 45.58], [5.38, 0.37, 44.66], [2.32, 0.37, 44.65], [4.28, 4.31, 43.72], [3.42, 1.29, 43.72], [4.94, 8.59, 43.21], [2.75, 6.74, 43.21], [3.85, 2.8, 42.28], [3.85, 7.66, 42.29], [4.94, 6.76, 41.34], [2.75, 8.56, 41.34], [4.28, 1.27, 40.85], [3.41, 4.33, 40.84], [5.38, 5.23, 39.91], [5.37, 0.37, 39.9], [4.28, 9.17, 38.97], [3.42, 6.15, 38.97], [1.89, 8.59, 38.46], [5.81, 6.74, 38.46], [3.85, 7.66, 37.53], [3.85, 2.8, 37.54], [1.86, 6.72, 36.61], [5.8, 8.58, 36.61], [4.28, 6.14, 36.08], [3.42, 9.14, 36.07], [2.27, 5.21, 35.15], [2.34, 0.4, 35.21], [4.23, 4.27, 34.22], [3.46, 1.28, 34.25], [5.03, 8.62, 33.52], [2.63, 6.78, 33.82], [0.8, 7.73, 32.99], [3.68, 7.72, 32.78], [4.39, 6.68, 31.74], [2.44, 8.6, 32.04]], "largest_force_eV_per_A": 0.023}, "notes_on_the_results": {"warnings": ["In r²SCAN's narrower gaps the two crystals' bands overlap, so charge that passes between them may make the offsets too small."]}, "run_times": ["structure search with the learned potential PET-MAD and D3 (176 atoms): 364 s on 16 vCPUs (AMD EPYC).", "r²SCAN+rVV10 potentials and edges of a bulk crystal in our DFT code, 2 runs (12 to 16 atoms): 7 to 9 s each on 16 vCPUs (AMD EPYC).", "HSE06 band edges of a bulk crystal in our DFT code, 2 runs (12 to 16 atoms): 10 to 26 s each on 16 vCPUs (AMD EPYC, Intel Xeon).", "r²SCAN+rVV10 relaxation of a slab in our DFT code, 3 runs (80 to 176 atoms): 103 to 2,048 s each on 16 vCPUs (AMD EPYC, Intel Xeon).", "r²SCAN+rVV10 single point of a slab in our DFT code, 3 runs (80 to 176 atoms): 33 to 235 s each on 16 vCPUs (AMD EPYC, Intel Xeon)."]}